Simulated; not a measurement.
{"series": "Core-level shifts of the host's atoms around a guest on a site of O next to an interstitial Na in α-quartz SiO₂", "what_changes": "the guest and the charge, and with them at times the shape or the kind of site", "about": "These values are gathered from the members' own records, and the series may have further members that aren't given here. A pair of members is compared in the methods that have both. The methods disagree on it if two put it in opposite orders, each by more than any stated margin, and it's otherwise too close to tell if one is within that margin. Signs are counted likewise. A percentage is null where the mean size is within the margin. Agreement between methods doesn't show that they're right.", "quantities": [{"quantity": "the Si 2p shift of the defect's own Si, or else of the one whose bonds it changes most, or if our count of bonds finds none, of the one within 5.5 Å that has the largest initial-state shift, against its own site in the perfect crystal (or, if it's on none, the mean of the sites), in eV", "methods_and_checks": ["Each is a ΔSCF shift in VASP, with a whole core hole, on r²SCAN's structure in a cell of 144 sites, and is positive for a higher binding energy. A small v is a vacancy. This method missed its lab check: r²SCAN's shifts of hosts' atoms were a mean 56% off those measured for the same bonds at surfaces, at interfaces and in films, mostly too large at charged defects and too small at neutral ones, and its shifts of guests were 89% off. That of Si–H in silicon had the wrong sign, and no metal's line was checked. In our tests on a few gas molecules, the frozen core of this PAW file for Si made Si 2p shifts about 10% larger than all-electron ΔSCF's in PySCF with bonds to F or Cl, and about 20% with bonds to O."], "members": [{"member": "N_O–Na_i(0)", "note": "The Si is on or near a site of its own, 1.6 Å from the nearest part of the defect, and has 1 N at 1.63 Å and 3 O at 1.65 Å.", "r²SCAN": -1.4, "HSE06": -1.4, "PBEsol": -1.33}, {"member": "S_O–Na_i(-1)", "note": "The Si is part of the defect itself, on no site of Si's own or sharing one, and has 3 O at 1.63 to 1.69 Å and 1 Si at 2.44 Å.", "r²SCAN": -2.32, "HSE06": -2.27, "PBEsol": -2.15}], "agreement": {"margin": 0.1, "all methods": {"on_each_member's_sign": {"agree": 2, "disagree": 0}, "on_each_pair's_order": {"agree": 1, "disagree": 0}}, "HSE06 against r²SCAN": {"on_each_member's_sign": {"agree": 2, "disagree": 0}, "on_each_pair's_order": {"agree": 1, "disagree": 0}, "mean_difference": 0.025, "mean_absolute_difference_as_percent_of_the_mean_size": 1.3, "mean_absolute_difference_in_changes_between_members_as_percent_of_their_mean_size": 5.4}, "PBEsol against r²SCAN": {"on_each_member's_sign": {"agree": 2, "disagree": 0}, "on_each_pair's_order": {"agree": 1, "disagree": 0}, "mean_difference": 0.12, "mean_absolute_difference_as_percent_of_the_mean_size": 6.5, "mean_absolute_difference_in_changes_between_members_as_percent_of_their_mean_size": 10.9}}}]}